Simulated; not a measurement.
{"material": "R-3m Bi₂Se₃(0001) on Pnma CuSbS₂(001)", "family": "junctions of semiconductors and insulators", "design": {"substrate": "CuSbS2", "film": "Bi2Se3", "fit": 1}, "method": "One abrupt interface between two stoichiometric slabs in vacuum, at 0 K, with the film strained to the substrate. Indices are on the axes of each space group's standard setting. Each crystal was relaxed beforehand in r²SCAN+rVV10 in VASP. The learned potential PET-MAD ranked its faces and endings, and with D3 chose the arrangement, and but for magnetic metals and some other magnets set the film's thinning and inner displacements and each slab's far face, which DFT holds as they are. r²SCAN+rVV10 in our DFT code (PAW, 480 eV, dipole correction) relaxed up to 6 Å on each side of the interface, and the same atoms of each slab alone, for up to three pairs of endings. The values are those of the pair with the highest work of separation less the cost of its two cuts, which is the potential's less what the bare slabs gain in DFT. Band edges are those of the unstrained bulk crystals in HSE06, plus any spin–orbit shift, lined up by the atoms' potentials in each slab's middle, and followed to the interface along any field there. The spin–orbit shifts of Bi₂Se₃ are HSE06's own, on that build. They're how far the whole zone's edges move, against the mean potential, when the coupling is turned on. The spin–orbit shifts of CuSbS₂ are from r²SCAN in VASP. For CuSbS₂, VASP's first run ended with a residual of over 0.02 in its density, so the shifts are a second's, which left the kinetic energy's density unmixed.", "check_against_measurements": {"summary": "The valence offsets were compared with published measurements on 103 pairs, whatever face was measured, and the conduction offsets on 40, many of them derived from measured gaps. They were 0.91 and 0.93 eV off (root mean square). Half of the valence offsets were within 0.38 eV, but 19 missed by over 1 eV, and the worst by 3.9 eV. Sorted afterwards, those with a face that is said to be made neutral by a partly filled plane, or with a warning of a field, did no better than predicting no change, and those with a gap of over 6 eV were about 1.2 eV off. The work and the dipole are unchecked. About a fifth of the library was added after this comparison: most of its magnets, ordered alloys and semimetals, every crystal of over 24 atoms, and those with Pr, Nd or a noble gas.", "properties": {"valence offset": {"bar": "missed, with a mean error in a change of 0.92 eV, against a bar of 0.35 and 1.76 for predicting no change", "least_change_taken_as_resolved": "0.95 eV"}, "conduction offset": {"bar": "missed, with a mean error in a change of 0.70 eV, against a bar of 0.35 and 1.42 for predicting no change", "least_change_taken_as_resolved": "0.95 eV"}}}, "known_limit": "Our DFT code often warns that a k-mesh, which is shifted off Γ, lacks the crystal's symmetry. For 107 bulk crystals with that warning, the HSE06 gaps were within 0.1 eV of VASP's. Its effect on the slabs is untested.", "warnings": ["Nothing tests how far the two crystals would react in time, or whether this interface could be grown. Other faces, endings or oxygen contents can give very different values."], "caution": "Some of these results are doubtful; see the notes after them.", "substrate": {"formula": "CuSbS2", "space_group": "Pnma", "lattice_lengths_A": [6.042, 3.769, 14.415], "face": "(001)", "cells_in_the_ending": 1, "outer_planes_before_relaxing": "Sb, S at 0.5 Å, CuS at 1.6 Å", "on_the_relaxed_bare_face": "each element's outermost atom lies at a depth of 0.0 Å for Sb, 0.4 Å for S and 1.5 Å for Cu", "hse06_gap_eV": 1.6, "r2scan_rvv10_gap_without_spin_orbit_coupling_eV": 1.0, "spin_orbit_coupling_included": true, "bare_ionisation_energy_eV": 5.08, "bare_electron_affinity_eV": 3.49}, "film": {"formula": "Bi2Se3", "space_group": "R-3m", "lattice_lengths_A": [4.148, 4.148, 29.205], "face": "(0001)", "cells_in_the_ending": 1, "outer_planes_before_relaxing": "Se, Bi at 1.6 Å", "on_the_relaxed_bare_face": "each element's outermost atom lies at a depth of 0.0 Å for Se and 1.5 Å for Bi", "note": "The lattice lengths are the unstrained crystal's, and the bare levels the strained film's.", "hse06_gap_eV": null, "r2scan_rvv10_gap_without_spin_orbit_coupling_eV": 0.57, "spin_orbit_coupling_included": true, "bare_ionisation_energy_eV": null, "bare_electron_affinity_eV": null}, "fit": "3 cells of Bi₂Se₃(0001) on 2 of CuSbS₂(001), with [1-100] along [1-10], in 45.5 Å² and 109 atoms; the film is strained by +4.9% and −2.9% in the plane and −0.8% along its normal", "values": {"valence_offset_eV": null, "conduction_offset_eV": null, "work_of_separation_J_per_m2": 0.37, "shortest_distance_across_A": 3.31, "interface_dipole_eV": 0.65, "alignment": null}, "standard_errors": {}, "definitions": {"valence_offset_eV": "The film's valence edge less the substrate's.", "conduction_offset_eV": "The film's conduction edge less the substrate's.", "work_of_separation_J_per_m2": "The energy to part the interface into two relaxed slabs, with the film still strained.", "shortest_distance_across_A": "The shortest distance between an atom of the substrate and one of the film.", "interface_dipole_eV": "How far joining raises the film's levels against the substrate's, from where a common vacuum level puts them."}, "search": ["the learned potential PET-MAD, with D3's dispersion, relaxed 32 placings of 2 pairs of endings, and has a work of separation of 0.42 J/m² for this one", "CuSbS₂ ends, before relaxing and in one cell of its face, in Sb, S at 0.5 Å, CuS at 1.6 Å", "Bi₂Se₃ ends, before relaxing and in one cell of its face, in Se, Bi at 1.6 Å"], "other_endings": null, "bonding": "shortest distance across 3.31 Å (Se–Sb, the film's atom first); contacts within 1.17 times their covalent radii and 0.7 Å of both atoms' shortest: none", "structure": {"cell_A": [[3.769, 6.042, 0.0], [-3.769, 6.042, 0.0], [0.0, 0.0, 69.12]], "symbols": "Sb S Cu S S Cu S Sb Sb S Cu S S Cu S Sb Sb S Cu S S Cu S Sb Sb S Cu S S Cu S Sb Sb S Cu S S Cu S Sb Sb S Cu S S Cu S Sb Sb S Cu S S Cu S Sb Sb S Cu S S Cu S Sb Se Bi Se Bi Se Se Bi Se Bi Se Se Bi Se Bi Se Se Bi Se Bi Se Se Bi Se Bi Se Se Bi Se Bi Se Se Bi Se Bi Se Se Bi Se Bi Se Se Bi Se Bi Se", "substrate_atoms": 64, "positions_from_the_learned_potential_A": [[0.95, 4.49, 6.77], [-2.82, 6.82, 7.15], [-0.93, 7.54, 8.21], [-0.94, 9.8, 8.34], [-0.95, 6.81, 10.38], [-0.94, 10.57, 10.48], [0.94, 3.77, 11.54], [-2.83, 7.41, 12.02], [2.83, 4.67, 13.85], [-0.94, 8.31, 14.34], [0.94, 1.52, 15.42], [0.94, 5.28, 15.51], [0.94, 2.26, 17.58], [0.94, 4.54, 17.66], [2.83, 5.29, 18.75], [-0.94, 7.69, 19.23], [0.94, 4.39, 21.06], [-2.83, 6.79, 21.55], [-0.94, 7.55, 22.63], [-0.94, 9.82, 22.72], [-0.94, 6.8, 24.78], [-0.94, 10.57, 24.87], [0.94, 3.77, 25.95], [-2.83, 7.41, 26.44], [2.83, 4.67, 28.27], [-0.94, 8.31, 28.75], [-2.83, 7.53, 29.8], [0.94, 5.29, 29.91], [0.94, 2.29, 31.91], [0.95, 4.55, 32.07], [2.8, 5.27, 33.13], [-0.98, 7.62, 33.53], [0.95, 10.54, 6.77], [0.95, 6.82, 7.15], [2.83, 7.54, 8.21], [-0.94, 3.76, 8.34], [2.82, 6.81, 10.38], [-0.94, 4.53, 10.48], [0.94, 9.82, 11.54], [0.94, 7.41, 12.02], [-0.94, 4.67, 13.85], [-0.94, 2.27, 14.34], [0.94, 7.56, 15.42], [-2.83, 5.28, 15.51], [0.94, 8.31, 17.58], [-2.83, 4.54, 17.66], [-0.94, 5.29, 18.75], [-0.94, 1.65, 19.23], [0.94, 10.43, 21.06], [0.94, 6.79, 21.55], [2.83, 7.55, 22.63], [-0.94, 3.78, 22.72], [2.83, 6.8, 24.78], [-0.94, 4.53, 24.87], [0.94, 9.82, 25.95], [0.94, 7.41, 26.44], [-0.94, 4.67, 28.27], [-0.94, 2.27, 28.75], [0.95, 7.58, 29.86], [-2.83, 5.26, 29.92], [0.94, 8.35, 32.0], [-2.82, 4.59, 32.13], [-0.92, 5.27, 33.12], [-0.91, 1.57, 33.54], [0.05, 5.65, 62.35], [-1.25, 7.67, 60.84], [1.19, 7.67, 58.92], [-0.16, 9.68, 57.02], [-1.45, 7.67, 55.49], [1.19, 7.66, 52.74], [-0.1, 9.68, 51.21], [-1.39, 7.66, 49.28], [1.1, 7.67, 47.36], [-0.19, 9.68, 45.83], [-1.32, 7.66, 43.08], [1.15, 7.67, 41.55], [-0.19, 9.69, 39.64], [-1.56, 7.67, 37.78], [0.93, 7.65, 36.23], [0.05, 1.62, 62.35], [-1.25, 3.64, 60.84], [1.19, 3.64, 58.92], [-0.16, 5.66, 57.02], [-1.45, 3.64, 55.49], [1.19, 3.63, 52.74], [-0.1, 5.65, 51.21], [-1.39, 3.64, 49.28], [1.1, 3.64, 47.36], [-0.19, 5.65, 45.83], [-1.32, 3.63, 43.08], [1.15, 3.64, 41.55], [-0.21, 5.64, 39.63], [-1.48, 3.67, 37.73], [0.95, 3.63, 36.19], [0.05, 9.68, 62.35], [2.52, 5.65, 60.84], [-2.58, 5.65, 58.92], [-0.16, 1.63, 57.02], [2.32, 5.65, 55.49], [-2.58, 5.65, 52.74], [-0.1, 1.62, 51.21], [2.38, 5.65, 49.28], [-2.67, 5.66, 47.36], [-0.19, 1.63, 45.83], [2.45, 5.65, 43.08], [-2.62, 5.65, 41.55], [-0.21, 1.63, 39.62], [2.28, 5.63, 37.74], [-2.83, 5.69, 36.22]], "relaxed_positions_A": [[0.95, 4.49, 6.77], [-2.82, 6.82, 7.15], [-0.93, 7.54, 8.21], [-0.94, 9.8, 8.34], [-0.95, 6.81, 10.38], [-0.94, 10.57, 10.48], [0.94, 3.77, 11.54], [-2.83, 7.41, 12.02], [2.83, 4.67, 13.85], [-0.94, 8.31, 14.34], [0.94, 1.52, 15.42], [0.94, 5.28, 15.51], [0.94, 2.26, 17.58], [0.94, 4.54, 17.66], [2.83, 5.29, 18.75], [-0.94, 7.69, 19.23], [0.94, 4.39, 21.06], [-2.83, 6.79, 21.55], [-0.94, 7.55, 22.63], [-0.94, 9.82, 22.72], [-0.94, 6.8, 24.78], [-0.94, 10.57, 24.87], [0.94, 3.77, 25.95], [-2.83, 7.41, 26.44], [2.83, 4.67, 28.27], [-0.94, 8.31, 28.75], [-2.83, 7.54, 29.82], [0.94, 5.3, 29.91], [0.94, 2.31, 31.92], [0.95, 4.57, 32.06], [2.81, 5.27, 33.12], [-0.97, 7.61, 33.54], [0.95, 10.54, 6.77], [0.95, 6.82, 7.15], [2.83, 7.54, 8.21], [-0.94, 3.76, 8.34], [2.82, 6.81, 10.38], [-0.94, 4.53, 10.48], [0.94, 9.82, 11.54], [0.94, 7.41, 12.02], [-0.94, 4.67, 13.85], [-0.94, 2.27, 14.34], [0.94, 7.56, 15.42], [-2.83, 5.28, 15.51], [0.94, 8.31, 17.58], [-2.83, 4.54, 17.66], [-0.94, 5.29, 18.75], [-0.94, 1.65, 19.23], [0.94, 10.43, 21.06], [0.94, 6.79, 21.55], [2.83, 7.55, 22.63], [-0.94, 3.78, 22.72], [2.83, 6.8, 24.78], [-0.94, 4.53, 24.87], [0.94, 9.82, 25.95], [0.94, 7.41, 26.44], [-0.94, 4.67, 28.27], [-0.94, 2.27, 28.75], [0.94, 7.58, 29.88], [-2.83, 5.27, 29.92], [0.95, 8.36, 32.02], [-2.82, 4.59, 32.12], [-0.92, 5.27, 33.12], [-0.9, 1.57, 33.55], [0.06, 5.66, 62.38], [-1.25, 7.68, 60.87], [1.19, 7.68, 58.94], [-0.15, 9.69, 57.05], [-1.45, 7.68, 55.52], [1.19, 7.67, 52.77], [-0.1, 9.69, 51.23], [-1.38, 7.68, 49.31], [1.1, 7.68, 47.39], [-0.19, 9.69, 45.86], [-1.32, 7.67, 43.11], [1.16, 7.68, 41.58], [-0.19, 9.69, 39.64], [-1.58, 7.68, 37.79], [0.92, 7.66, 36.25], [0.06, 1.63, 62.38], [-1.25, 3.65, 60.87], [1.19, 3.65, 58.94], [-0.15, 5.67, 57.05], [-1.45, 3.65, 55.52], [1.19, 3.64, 52.77], [-0.1, 5.66, 51.23], [-1.38, 3.65, 49.31], [1.1, 3.65, 47.39], [-0.19, 5.66, 45.86], [-1.32, 3.64, 43.11], [1.16, 3.65, 41.58], [-0.21, 5.65, 39.64], [-1.49, 3.67, 37.75], [0.95, 3.64, 36.21], [0.06, 9.69, 62.38], [2.52, 5.66, 60.87], [-2.58, 5.66, 58.94], [-0.15, 1.64, 57.05], [2.32, 5.66, 55.52], [-2.58, 5.66, 52.77], [-0.1, 1.63, 51.23], [2.39, 5.66, 49.31], [-2.67, 5.67, 47.39], [-0.19, 1.64, 45.86], [2.45, 5.66, 43.11], [-2.61, 5.66, 41.58], [-0.22, 1.64, 39.64], [2.27, 5.64, 37.75], [-2.83, 5.68, 36.21]], "largest_force_eV_per_A": 0.014}, "notes_on_the_results": {"warnings": ["The slab of Bi₂Se₃ carries a field. The values are less sure for that.", "Over the whole zone, and with spin–orbit coupling, HSE06 leaves Bi₂Se₃ next to no gap, so it has no band edges to line up."], "why_null": "Values of hse06_gap_eV, bare_ionisation_energy_eV, bare_electron_affinity_eV, valence_offset_eV, conduction_offset_eV, alignment and other_endings that aren't known to be sound are left out."}, "run_times": ["structure search with the learned potential PET-MAD and D3 (109 atoms): 189 s on 16 vCPUs (AMD EPYC).", "r²SCAN+rVV10 potentials and edges of a bulk crystal in our DFT code, 2 runs (5 to 16 atoms): 7 to 10 s each on 16 vCPUs (AMD EPYC, Intel Xeon).", "HSE06 band edges of a bulk crystal in our DFT code, 2 runs (5 to 16 atoms): 9 to 11 s each on 16 vCPUs (AMD EPYC).", "r²SCAN+rVV10 relaxation of a slab in our DFT code, 5 runs (45 to 109 atoms): 47 to 407 s each on 16 vCPUs (AMD EPYC).", "r²SCAN+rVV10 single point of a slab in our DFT code, 5 runs (45 to 109 atoms): 38 to 239 s each on 16 vCPUs (AMD EPYC, Intel Xeon).", "HSE06 band edges of CuSbS₂, at listed points and over the zone, in our DFT code (16 atoms): 25 s on 16 vCPUs (AMD EPYC).", "HSE06 band edges of Bi₂Se₃, at listed points and over the zone, in our DFT code (5 atoms): 15 s on 16 vCPUs (AMD EPYC).", "HSE06 band edges of Bi₂Se₃ over the zone, without and with spin–orbit coupling, each started from r²SCAN, in our DFT code (5 atoms): 351 s on 16 vCPUs (Intel Xeon)."]}